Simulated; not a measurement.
{"formula": "Fr2NbBr5Cl", "space_group": "I4mm", "property": "Bader charges", "method": {"name": "r²SCAN+rVV10, with Bader's analysis of the density", "program": "our DFT code", "known_error": "In our tests on over 100 crystals, our DFT code's and VASP's mean charges of an element differed by 0.01 e in the median, and by about 0.3 e at most, in perchlorates, where our DFT code's match a calculation with all the electrons."}, "notes": ["A Bader charge is not an oxidation state: in a salt it's usually smaller, and in an alloy it also counts how the atoms share the space.", "Our own script averages the atoms' charges, and gives any maximum of the density on a bond between two like atoms of a non-metal or metalloid to those atoms.", "The values leave out spin–orbit coupling.", "The remaining notes are on the crystal's structure and ground state.", "Nearly all the compounds of Fr from which the hull is built are copies of like elements' compounds, so a missing competing phase is likelier than usual.", "Without a U, the gap in r²SCAN+rVV10 of a compound with moments on an open d shell can be several times too narrow.", "r²SCAN+rVV10 can choose the wrong magnetic order, or give one to a crystal that really has none."], "structure": {"cell": {"a": 7.738, "c": 10.433}, "sites": [["Fr", "4b", 0, 0.5, 0], ["Nb", "2a", 0, 0, 0.2483], ["Br", "2a", 0, 0, 0.4934], ["Br", "8c", 0.2383, 0.2383, 0.25], ["Cl", "2a", 0, 0, 0.02]], "relaxed_in": "r²SCAN+rVV10", "starting_structure": "a guess, made by putting other elements into another crystal's structure, with its cell estimated from like compounds, by learned potentials and a fit to DFT's volumes"}, "values": {"mean_charges_e": {"Fr": 0.87, "Nb": 2.02, "Br": -0.62, "Cl": -0.63}, "mean_basin_volumes_Å3": {"Fr": 40.6, "Nb": 13.1, "Br": 36.9, "Cl": 32.3}}, "ground_state": {"method": "r²SCAN+rVV10", "program": "our DFT code", "energy_above_hull_meV_per_atom": 1, "magnetic_order": "antiferromagnetic"}, "run_times": {"this_property": ["Our DFT code, r²SCAN+rVV10 single point with Bader charges (18 atoms, 64 k-points, spin-polarised): 34 s on 16 vCPUs (Intel Xeon)."]}}